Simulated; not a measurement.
{"series": "Thermal ALD on CoAl(110) with AlI3 and then H2", "what_changes": "the metal's precursor", "about": "These values are gathered from the members' own records, and the series may have further members that aren't given here. A pair of members is compared in the methods that have both. The methods disagree on it if two put it in opposite orders, each by more than any stated margin, and it's otherwise too close to tell if one is within that margin. Signs are counted likewise. A percentage is null where the mean size is within the margin. Agreement between methods doesn't show that they're right.", "quantities": [{"quantity": "the lowest temperature at which the film grows, limited or not, in K", "methods_and_checks": ["Our own mean-field simulations of thermal ALD on one face of the film, every 25 °C from 50 to 650 °C, with rate constants from plane-wave DFT: rev-vdW-DF2's structures and vibrations, and each functional's single points. Doses are 10 Pa of the precursor for 2 s and 100 Pa of each co-reactant for 10 s. optB88-vdW is close kin to rev-vdW-DF2, and RPBE has no dispersion, which can give a molecule a false barrier to landing. The model has only the film's own surface and buries free carbon only where a quantity says so, so it can miss the decomposition that ends a real window. It assumes that by-products never return, so that an uphill cycle can run, that a dose of Si or B limits itself, and that just one layer of a compound film can react in a cycle, and mixes freely. It also assumes that H and a co-reactant's own species don't crowd the precursor's, though in DFT's layers they do. Many windows rest on that, so a note gives rev-vdW-DF2's value with shared crowding where it differs. Each cycle has its own list of steps, whose choice can change a carbon-bearing precursor's growth hundreds of times, and decide whether there is any. A full layer can jam, since a step's products need their whole size in it, which can give a false lack of growth. Growth can be very sensitive to those sizes: making one residue 7% smaller cut one cycle's a hundredfold, and giving fragments that differ only in H their own sizes, in place of one, moved some onsets by over 200 K, in several functionals alike. Growth counts as the film's where it's near its composition, the precursor doesn't go on depositing with its residues, and no one foreign solid stays favoured, with over one atom a nm² of its foreign elements on the face, through all the doses (in unlimited growth, the precursor's) of the last cycle, or of most of the last ones where they swing. One usually is after some dose, so a real film may be impure. Growth doesn't count as self-limited where a longer dose of the precursor, or of a co-reactant with Al or Zn, was found to raise the deposit steeply, to several layers. All four functionals put every checked deposition from a halide, a carbonyl or RuO4 too far uphill, by about half of its enthalpy's mean size, so a lack of growth, or etching, may be false even where they agree. This model missed our pass mark against published processes (70% of each outcome right, and temperatures within 50 K, better than guessing their median and 75% in order). So did an earlier version, whose cases guided its changes. It ran at its own doses, on flat faces, and is fitted to no case, but wasn't built blind to any. Growth counted, self-limited or not, at any temperature that the paper tried, unless one foreign solid stayed favoured. The figures are rev-vdW-DF2's. Its new cases are too few for a pass. Of 6 processes that grew the metal, it grew it in 3, but all of those are just old cases with one more dose. In 6 that grew an oxide or a nitride, it grew no metal, but nothing else either. For 7 precursors, its temperatures of decomposition were a mean 219 K from the published ones (42% of the absolute temperature; +162 K with its sign), or 120 K (23%; +40 K) if their carbon can become graphite, against 85 K for guessing their median. Many of the published ones are only upper bounds, and one is disputed. On the old cases, which are no test of the changes, it grew the metal in 19 of the 24 that did (RPBE in 4, and rev-vdW-DF2 in 2 if every adsorbate crowds every other), and wrongly in 3 of the 11 that didn't. It was off by 78 K (16%; +58 K) in 18 lowest reported temperatures of growth, against 47 K for guessing, and by 267 K (50%; +255 K) in 8 of decomposition, or 126 K (24%; +37 K) with graphite, against 86 K. Temperatures outside 50 to 650 °C count as those ends, and without graphite 9 of the 15 precursors didn't decompose below 650 °C. Most of the processes that grew the metal burn the ligands of Ru, Rh or Ir, and none confirms the model's growth from a chloride, or of a silicide or an aluminide. The model also missed our pass mark on published processes for Co, Cu, Ni, Pt, W and four nitrides, with no silicide or aluminide among them. They were listed beforehand, but the model was then changed after runs on closely related cycles, and a few weren't calculated. In rev-vdW-DF2 it grew the metal in 13 of 15 that did (7 if every adsorbate crowds every other, and 4 in RPBE), though two of those were only a Cu precursor's own decomposition. The count stayed at 13 until more of nitrogen's steps were added, which made it 14, but that came after these results had been seen, so the gain is no test. It grew the metal in just 2 of 12 more that had been set aside as poorer tests. It grew a conducting nitride in 2 of 10 that did, and only from 450 °C. Of 28 that gave an oxide, another nitride or nothing, it wrongly grew the conductor in 11 (4 with that crowding), and nothing in 14. With O₂ or O₃ as the only co-reactant, all 12 processes of Co, Cu, Ni and W really gave oxides, but it gave the metal in 7. It was off by a mean 122 K (23% of the absolute temperature; +89 K with its sign) in 11 lowest reported temperatures of growth, most of all on the nitrides, against 79 K for guessing their median. In 11 temperatures of decomposition, many only bounds and none on Cu or Ni, it was off by 264 K (51%; +264 K), or 135 K (26%; +84 K) with graphite, against 66 K. Those figures count as 650 °C the 2 that didn't grow below that, and the 7 that didn't decompose (1 with graphite)."], "members": [{"member": "Co(CH2CHCH2)(CO)3", "note": "None up to 923 K in rev-vdW-DF2, r²SCAN+rVV10, optB88-vdW and RPBE. The cycles already deposit from 623 K in rev-vdW-DF2 (solid C), 773 K in r²SCAN+rVV10 (solid C) and 698 K in optB88-vdW (solid C), and only the favouring of that solid keeps this from counting. How much of it would form wasn't calculated. Any metal from the precursor by itself grows at this compound face's rates, though it would soon cover the face, so such growth may be false. The precursor's carbon has no sink in the model's main runs, so any that stays shuts the face, and limits the growth by assumption. A lack of deposition by the precursor alone, or a window's upper end, is therefore no sign that it's stable. In the other limit, if its carbon can also become graphite with no barrier, which may be too easy, the precursor alone first goes on depositing at 150 °C in rev-vdW-DF2. Only bare C atoms and chains become graphite, so any other fragments can jam the face, and delay that by over 100 K."}, {"member": "Co(CO)3(NO)", "note": "None up to 923 K in rev-vdW-DF2, r²SCAN+rVV10, optB88-vdW and RPBE. How much of it would form wasn't calculated. Any metal from the precursor by itself grows at this compound face's rates, though it would soon cover the face, so such growth may be false. The precursor's carbon has no sink in the model's main runs, so any that stays shuts the face, and limits the growth by assumption. A lack of deposition by the precursor alone, or a window's upper end, is therefore no sign that it's stable. In the other limit, if its carbon can also become graphite with no barrier, which may be too easy, the precursor alone still stops up to 650 °C in rev-vdW-DF2. Other residues, or fragments that don't reach bare C, can still shut the face, so that is no sign of stability either. Near or below the simulated amounts of N*, DFT's layers rebuild the face or react, so their saturation is unsure, and a real face may go on reacting."}, {"member": "Co(EtCp)2", "note": "None up to 923 K in RPBE. The cycles already deposit from 648 K in rev-vdW-DF2 (solid C) and 673 K in optB88-vdW (solid C), and only the favouring of that solid keeps this from counting. How much of it would form wasn't calculated. The precursor's carbon has no sink in the model's main runs, so any that stays shuts the face, and limits the growth by assumption. A lack of deposition by the precursor alone, or a window's upper end, is therefore no sign that it's stable. In the other limit, if its carbon can also become graphite with no barrier, which may be too easy, the precursor alone first goes on depositing at 550 °C in rev-vdW-DF2. Only bare C atoms and chains become graphite, so any other fragments can jam the face, and delay that by over 100 K.", "rev-vdW-DF2": 773.0, "r²SCAN+rVV10": 723.0, "optB88-vdW": 773.0}, {"member": "Co(Me-amd)2", "note": "None up to 923 K in RPBE. At 375 °C rev-vdW-DF2 favours solid C after Co(Me-amd)2, by 1.06 eV an atom; and C after AlI3, by 1.06 eV an atom. The model keeps such atoms on top, for another dose to remove, so a real film may be less pure, or that solid. The precursor's carbon has no sink in the model's main runs, so any that stays shuts the face, and limits the growth by assumption. A lack of deposition by the precursor alone, or a window's upper end, is therefore no sign that it's stable. In the other limit, if its carbon can also become graphite with no barrier, which may be too easy, the precursor alone first goes on depositing at 150 °C in rev-vdW-DF2. Only bare C atoms and chains become graphite, so any other fragments can jam the face, and delay that by over 100 K. Each functional takes free Co(Me-amd)2 at its own lowest spin, with 1 unpaired electron in rev-vdW-DF2, but 3 in r²SCAN+rVV10. On the face they all began from rev-vdW-DF2's spin, so one that favours another may bind it too weakly, by up to several tenths of an eV.", "rev-vdW-DF2": 623.0, "r²SCAN+rVV10": 773.0, "optB88-vdW": 698.0}, {"member": "Co(acac)2", "note": "None up to 923 K in RPBE. How much of it would form wasn't calculated. The precursor's carbon has no sink in the model's main runs, so any that stays shuts the face, and limits the growth by assumption. A lack of deposition by the precursor alone, or a window's upper end, is therefore no sign that it's stable. In the other limit, if its carbon can also become graphite with no barrier, which may be too easy, the precursor alone first goes on depositing at 600 °C in rev-vdW-DF2. Only bare C atoms and chains become graphite, so any other fragments can jam the face, and delay that by over 100 K. Each functional takes free Co(acac)2 at its own lowest spin, with 1 unpaired electron in rev-vdW-DF2, but 3 in r²SCAN+rVV10. On the face they all began from rev-vdW-DF2's spin, so one that favours another may bind it too weakly, by up to several tenths of an eV.", "rev-vdW-DF2": 698.0, "r²SCAN+rVV10": 773.0, "optB88-vdW": 723.0}, {"member": "Co(acac)3", "note": "None up to 923 K in RPBE. The cycles already deposit from 648 K in rev-vdW-DF2 (solid Al2O3), 723 K in r²SCAN+rVV10 (solid Al2O3) and 673 K in optB88-vdW (solid Al2O3), and only the favouring of that solid keeps this from counting. How much of it would form wasn't calculated. At 400 °C rev-vdW-DF2 favours solid Al2O3 after Co(acac)3, by 0.90 eV an atom; and C after AlI3, by 0.58 eV an atom. The model keeps such atoms on top, for another dose to remove, so a real film may be less pure, or that solid. The precursor's carbon has no sink in the model's main runs, so any that stays shuts the face, and limits the growth by assumption. A lack of deposition by the precursor alone, or a window's upper end, is therefore no sign that it's stable. In the other limit, if its carbon can also become graphite with no barrier, which may be too easy, the precursor alone first goes on depositing at 550 °C in rev-vdW-DF2. Only bare C atoms and chains become graphite, so any other fragments can jam the face, and delay that by over 100 K.", "rev-vdW-DF2": 673.0, "optB88-vdW": 698.0}, {"member": "Co(iPr-amd)2", "note": "None up to 923 K in RPBE. With shared crowding, 873 K. The cycles already deposit from 623 K in rev-vdW-DF2 (solid AlN), 673 K in r²SCAN+rVV10 (solid AlN) and 623 K in optB88-vdW (solid AlN), and only the favouring of that solid keeps this from counting. How much of it would form wasn't calculated. At 400 °C rev-vdW-DF2 favours solid AlN after Co(iPr-amd)2, by 0.86 eV an atom; and C after AlI3, by 0.73 eV an atom. The model keeps such atoms on top, for another dose to remove, so a real film may be less pure, or that solid. As the precursor lands, a ligand already lets go of much of its hold on the metal, so its binding includes that, and its first barriers aren't those of the whole molecule. Whether a search finds such a form is partly chance, and can make similar precursors' binding differ by over 2 eV. The precursor's carbon has no sink in the model's main runs, so any that stays shuts the face, and limits the growth by assumption. A lack of deposition by the precursor alone, or a window's upper end, is therefore no sign that it's stable. In the other limit, if its carbon can also become graphite with no barrier, which may be too easy, the precursor alone first goes on depositing at 475 °C in rev-vdW-DF2. Only bare C atoms and chains become graphite, so any other fragments can jam the face, and delay that by over 100 K. Each functional takes free Co(iPr-amd)2 at its own lowest spin, with 1 unpaired electron in rev-vdW-DF2, but 3 in r²SCAN+rVV10 and 3 in RPBE. On the face they all began from rev-vdW-DF2's spin, so one that favours another may bind it too weakly, by up to several tenths of an eV.", "rev-vdW-DF2": 673.0, "optB88-vdW": 673.0}, {"member": "Co(iPr-dad)2", "note": "None up to 923 K in RPBE. With shared crowding, 848 K. The cycles already deposit from 623 K in rev-vdW-DF2 (solid AlN), 673 K in r²SCAN+rVV10 (solid AlN) and 623 K in optB88-vdW (solid AlN), and only the favouring of that solid keeps this from counting. How much of it would form wasn't calculated. At 400 °C rev-vdW-DF2 favours solid AlN after Co(iPr-dad)2, by 0.91 eV an atom; and AlN after AlI3, by 0.83 eV an atom. The model keeps such atoms on top, for another dose to remove, so a real film may be less pure, or that solid. The precursor's carbon has no sink in the model's main runs, so any that stays shuts the face, and limits the growth by assumption. A lack of deposition by the precursor alone, or a window's upper end, is therefore no sign that it's stable. In the other limit, if its carbon can also become graphite with no barrier, which may be too easy, the precursor alone first goes on depositing at 475 °C in rev-vdW-DF2. Only bare C atoms and chains become graphite, so any other fragments can jam the face, and delay that by over 100 K.", "rev-vdW-DF2": 673.0, "optB88-vdW": 673.0}, {"member": "Co(tmeda)Cl2", "note": "None up to 923 K in RPBE. How much of it would form wasn't calculated. At 400 °C rev-vdW-DF2 favours solid C after Co(tmeda)Cl2, by 1.11 eV an atom; and C after AlI3, by 1.11 eV an atom. The model keeps such atoms on top, for another dose to remove, so a real film may be less pure, or that solid. The precursor's carbon has no sink in the model's main runs, so any that stays shuts the face, and limits the growth by assumption. A lack of deposition by the precursor alone, or a window's upper end, is therefore no sign that it's stable. In the other limit, if its carbon can also become graphite with no barrier, which may be too easy, the precursor alone first goes on depositing at 500 °C in rev-vdW-DF2. Only bare C atoms and chains become graphite, so any other fragments can jam the face, and delay that by over 100 K. At 150 °C in optB88-vdW, where no growth is given, Co starts to deposit within 200 more cycles, though perhaps not as the pure film. A functional was run so long at one temperature at most, so growth may start late at others too.", "rev-vdW-DF2": 648.0, "optB88-vdW": 698.0}, {"member": "Co2(CO)8", "note": "None up to 923 K in rev-vdW-DF2, r²SCAN+rVV10, optB88-vdW and RPBE. Any metal from the precursor by itself grows at this compound face's rates, though it would soon cover the face, so such growth may be false. The precursor's carbon has no sink in the model's main runs, so any that stays shuts the face, and limits the growth by assumption. A lack of deposition by the precursor alone, or a window's upper end, is therefore no sign that it's stable. In the other limit, if its carbon can also become graphite with no barrier, which may be too easy, the precursor alone first goes on depositing at 75 °C in rev-vdW-DF2. Only bare C atoms and chains become graphite, so any other fragments can jam the face, and delay that by over 100 K."}, {"member": "CoCl2", "note": "For this halide the functionals may err downhill. rev-vdW-DF2's enthalpy of 1/2 [CoCl2]2(g) → Co(s) + Cl2(g) at 25 °C is 0.99 eV, 40% under ωB97M-V's 1.66 (which uses the metal's measured sublimation), and optB88-vdW's is near it. So their growth, above all by the precursor alone, may be false or begin too cold. Any metal from the precursor by itself grows at this compound face's rates, though it would soon cover the face, so such growth may be false. In rev-vdW-DF2 CoCl2's dose is over 10,000 times its vapour pressure at 50 to 225 °C, so it would probably just condense there. The model doesn't let it, so any growth there may be false. In rev-vdW-DF2 at 400 °C a dose converts or removes nearly all of the main solid in the one layer within reach, so with a deeper reach it might go on. Near or below the simulated amounts of Cl*, DFT's layers rebuild the face or react, so their saturation is unsure, and a real face may go on reacting.", "rev-vdW-DF2": 723.0, "r²SCAN+rVV10": 823.0, "optB88-vdW": 773.0}, {"member": "CoCp(CO)2", "note": "With shared crowding, none. The cycles already deposit from 623 K in rev-vdW-DF2 (solid C) and 648 K in optB88-vdW (solid C), and only the favouring of that solid keeps this from counting. How much of it would form wasn't calculated. The precursor's carbon has no sink in the model's main runs, so any that stays shuts the face, and limits the growth by assumption. A lack of deposition by the precursor alone, or a window's upper end, is therefore no sign that it's stable. In the other limit, if its carbon can also become graphite with no barrier, which may be too easy, the precursor alone first goes on depositing at 350 °C in rev-vdW-DF2. Only bare C atoms and chains become graphite, so any other fragments can jam the face, and delay that by over 100 K. At 325 °C in r²SCAN+rVV10; 400 °C in optB88-vdW the cycles don't settle, but swing, and their mean is given. Such swings need the model's uniform layer, and may not be real.", "r²SCAN+rVV10": 773.0, "optB88-vdW": 773.0, "RPBE": 648.0}, {"member": "CoCp2", "note": "None up to 923 K in RPBE. The cycles already deposit from 623 K in rev-vdW-DF2 (solid C) and 648 K in optB88-vdW (solid C), and only the favouring of that solid keeps this from counting. How much of it would form wasn't calculated. The precursor's carbon has no sink in the model's main runs, so any that stays shuts the face, and limits the growth by assumption. A lack of deposition by the precursor alone, or a window's upper end, is therefore no sign that it's stable. In the other limit, if its carbon can also become graphite with no barrier, which may be too easy, the precursor alone first goes on depositing at 325 °C in rev-vdW-DF2. Only bare C atoms and chains become graphite, so any other fragments can jam the face, and delay that by over 100 K."}, {"member": "CoH(PF3)4", "note": "None up to 923 K in rev-vdW-DF2, r²SCAN+rVV10, optB88-vdW and RPBE. Any metal from the precursor by itself grows at this compound face's rates, though it would soon cover the face, so such growth may be false. AlF leaves as fast as its vapour pressure in the model allows at 275 °C in rev-vdW-DF2. That rate is an upper bound, and the pressure can be several powers of ten off, so any etching, onset or end of growth there is unsure."}]}, {"quantity": "the lowest temperature at which the precursor by itself goes on depositing its metal, or a carbide, nitride, oxide or phosphide of it, in K", "methods_and_checks": ["Our own mean-field simulations of thermal ALD on one face of the film, every 25 °C from 50 to 650 °C, with rate constants from plane-wave DFT: rev-vdW-DF2's structures and vibrations, and each functional's single points. Doses are 10 Pa of the precursor for 2 s and 100 Pa of each co-reactant for 10 s. optB88-vdW is close kin to rev-vdW-DF2, and RPBE has no dispersion, which can give a molecule a false barrier to landing. The model has only the film's own surface and buries free carbon only where a quantity says so, so it can miss the decomposition that ends a real window. It assumes that by-products never return, so that an uphill cycle can run, that a dose of Si or B limits itself, and that just one layer of a compound film can react in a cycle, and mixes freely. It also assumes that H and a co-reactant's own species don't crowd the precursor's, though in DFT's layers they do. Many windows rest on that, so a note gives rev-vdW-DF2's value with shared crowding where it differs. Each cycle has its own list of steps, whose choice can change a carbon-bearing precursor's growth hundreds of times, and decide whether there is any. A full layer can jam, since a step's products need their whole size in it, which can give a false lack of growth. Growth can be very sensitive to those sizes: making one residue 7% smaller cut one cycle's a hundredfold, and giving fragments that differ only in H their own sizes, in place of one, moved some onsets by over 200 K, in several functionals alike. Growth counts as the film's where it's near its composition, the precursor doesn't go on depositing with its residues, and no one foreign solid stays favoured, with over one atom a nm² of its foreign elements on the face, through all the doses (in unlimited growth, the precursor's) of the last cycle, or of most of the last ones where they swing. One usually is after some dose, so a real film may be impure. Growth doesn't count as self-limited where a longer dose of the precursor, or of a co-reactant with Al or Zn, was found to raise the deposit steeply, to several layers. All four functionals put every checked deposition from a halide, a carbonyl or RuO4 too far uphill, by about half of its enthalpy's mean size, so a lack of growth, or etching, may be false even where they agree. This model missed our pass mark against published processes (70% of each outcome right, and temperatures within 50 K, better than guessing their median and 75% in order). So did an earlier version, whose cases guided its changes. It ran at its own doses, on flat faces, and is fitted to no case, but wasn't built blind to any. Growth counted, self-limited or not, at any temperature that the paper tried, unless one foreign solid stayed favoured. The figures are rev-vdW-DF2's. Its new cases are too few for a pass. Of 6 processes that grew the metal, it grew it in 3, but all of those are just old cases with one more dose. In 6 that grew an oxide or a nitride, it grew no metal, but nothing else either. For 7 precursors, its temperatures of decomposition were a mean 219 K from the published ones (42% of the absolute temperature; +162 K with its sign), or 120 K (23%; +40 K) if their carbon can become graphite, against 85 K for guessing their median. Many of the published ones are only upper bounds, and one is disputed. On the old cases, which are no test of the changes, it grew the metal in 19 of the 24 that did (RPBE in 4, and rev-vdW-DF2 in 2 if every adsorbate crowds every other), and wrongly in 3 of the 11 that didn't. It was off by 78 K (16%; +58 K) in 18 lowest reported temperatures of growth, against 47 K for guessing, and by 267 K (50%; +255 K) in 8 of decomposition, or 126 K (24%; +37 K) with graphite, against 86 K. Temperatures outside 50 to 650 °C count as those ends, and without graphite 9 of the 15 precursors didn't decompose below 650 °C. Most of the processes that grew the metal burn the ligands of Ru, Rh or Ir, and none confirms the model's growth from a chloride, or of a silicide or an aluminide. The model also missed our pass mark on published processes for Co, Cu, Ni, Pt, W and four nitrides, with no silicide or aluminide among them. They were listed beforehand, but the model was then changed after runs on closely related cycles, and a few weren't calculated. In rev-vdW-DF2 it grew the metal in 13 of 15 that did (7 if every adsorbate crowds every other, and 4 in RPBE), though two of those were only a Cu precursor's own decomposition. The count stayed at 13 until more of nitrogen's steps were added, which made it 14, but that came after these results had been seen, so the gain is no test. It grew the metal in just 2 of 12 more that had been set aside as poorer tests. It grew a conducting nitride in 2 of 10 that did, and only from 450 °C. Of 28 that gave an oxide, another nitride or nothing, it wrongly grew the conductor in 11 (4 with that crowding), and nothing in 14. With O₂ or O₃ as the only co-reactant, all 12 processes of Co, Cu, Ni and W really gave oxides, but it gave the metal in 7. It was off by a mean 122 K (23% of the absolute temperature; +89 K with its sign) in 11 lowest reported temperatures of growth, most of all on the nitrides, against 79 K for guessing their median. In 11 temperatures of decomposition, many only bounds and none on Cu or Ni, it was off by 264 K (51%; +264 K), or 135 K (26%; +84 K) with graphite, against 66 K. Those figures count as 650 °C the 2 that didn't grow below that, and the 7 that didn't decompose (1 with graphite)."], "members": [{"member": "Co(CH2CHCH2)(CO)3", "note": "No temperature can be given in RPBE. With shared crowding, 448 K. Any metal from the precursor by itself grows at this compound face's rates, though it would soon cover the face, so such growth may be false. The precursor's carbon has no sink in the model's main runs, so any that stays shuts the face, and limits the growth by assumption. A lack of deposition by the precursor alone, or a window's upper end, is therefore no sign that it's stable. In the other limit, if its carbon can also become graphite with no barrier, which may be too easy, the precursor alone first goes on depositing at 150 °C in rev-vdW-DF2. Only bare C atoms and chains become graphite, so any other fragments can jam the face, and delay that by over 100 K.", "rev-vdW-DF2": 423.0, "r²SCAN+rVV10": 498.0, "optB88-vdW": 398.0}, {"member": "Co(CO)3(NO)", "note": "No temperature can be given in rev-vdW-DF2, r²SCAN+rVV10 and optB88-vdW. Any metal from the precursor by itself grows at this compound face's rates, though it would soon cover the face, so such growth may be false. The precursor's carbon has no sink in the model's main runs, so any that stays shuts the face, and limits the growth by assumption. A lack of deposition by the precursor alone, or a window's upper end, is therefore no sign that it's stable. In the other limit, if its carbon can also become graphite with no barrier, which may be too easy, the precursor alone still stops up to 650 °C in rev-vdW-DF2. Other residues, or fragments that don't reach bare C, can still shut the face, so that is no sign of stability either. Near or below the simulated amounts of N*, DFT's layers rebuild the face or react, so their saturation is unsure, and a real face may go on reacting.", "RPBE": 848.0}, {"member": "Co(EtCp)2", "note": "No temperature can be given in rev-vdW-DF2, r²SCAN+rVV10, optB88-vdW and RPBE. The precursor's carbon has no sink in the model's main runs, so any that stays shuts the face, and limits the growth by assumption. A lack of deposition by the precursor alone, or a window's upper end, is therefore no sign that it's stable. In the other limit, if its carbon can also become graphite with no barrier, which may be too easy, the precursor alone first goes on depositing at 550 °C in rev-vdW-DF2. Only bare C atoms and chains become graphite, so any other fragments can jam the face, and delay that by over 100 K."}, {"member": "Co(Me-amd)2", "note": "No temperature can be given in rev-vdW-DF2, r²SCAN+rVV10, optB88-vdW and RPBE. The precursor's carbon has no sink in the model's main runs, so any that stays shuts the face, and limits the growth by assumption. A lack of deposition by the precursor alone, or a window's upper end, is therefore no sign that it's stable. In the other limit, if its carbon can also become graphite with no barrier, which may be too easy, the precursor alone first goes on depositing at 150 °C in rev-vdW-DF2. Only bare C atoms and chains become graphite, so any other fragments can jam the face, and delay that by over 100 K. Each functional takes free Co(Me-amd)2 at its own lowest spin, with 1 unpaired electron in rev-vdW-DF2, but 3 in r²SCAN+rVV10. On the face they all began from rev-vdW-DF2's spin, so one that favours another may bind it too weakly, by up to several tenths of an eV."}, {"member": "Co(acac)2", "note": "No temperature can be given in rev-vdW-DF2, r²SCAN+rVV10, optB88-vdW and RPBE. The precursor's carbon has no sink in the model's main runs, so any that stays shuts the face, and limits the growth by assumption. A lack of deposition by the precursor alone, or a window's upper end, is therefore no sign that it's stable. In the other limit, if its carbon can also become graphite with no barrier, which may be too easy, the precursor alone first goes on depositing at 600 °C in rev-vdW-DF2. Only bare C atoms and chains become graphite, so any other fragments can jam the face, and delay that by over 100 K. Each functional takes free Co(acac)2 at its own lowest spin, with 1 unpaired electron in rev-vdW-DF2, but 3 in r²SCAN+rVV10. On the face they all began from rev-vdW-DF2's spin, so one that favours another may bind it too weakly, by up to several tenths of an eV."}, {"member": "Co(acac)3", "note": "No temperature can be given in rev-vdW-DF2, r²SCAN+rVV10, optB88-vdW and RPBE. The precursor's carbon has no sink in the model's main runs, so any that stays shuts the face, and limits the growth by assumption. A lack of deposition by the precursor alone, or a window's upper end, is therefore no sign that it's stable. In the other limit, if its carbon can also become graphite with no barrier, which may be too easy, the precursor alone first goes on depositing at 550 °C in rev-vdW-DF2. Only bare C atoms and chains become graphite, so any other fragments can jam the face, and delay that by over 100 K."}, {"member": "Co(iPr-amd)2", "note": "No temperature can be given in rev-vdW-DF2, r²SCAN+rVV10, optB88-vdW and RPBE. As the precursor lands, a ligand already lets go of much of its hold on the metal, so its binding includes that, and its first barriers aren't those of the whole molecule. Whether a search finds such a form is partly chance, and can make similar precursors' binding differ by over 2 eV. The precursor's carbon has no sink in the model's main runs, so any that stays shuts the face, and limits the growth by assumption. A lack of deposition by the precursor alone, or a window's upper end, is therefore no sign that it's stable. In the other limit, if its carbon can also become graphite with no barrier, which may be too easy, the precursor alone first goes on depositing at 475 °C in rev-vdW-DF2. Only bare C atoms and chains become graphite, so any other fragments can jam the face, and delay that by over 100 K. Each functional takes free Co(iPr-amd)2 at its own lowest spin, with 1 unpaired electron in rev-vdW-DF2, but 3 in r²SCAN+rVV10 and 3 in RPBE. On the face they all began from rev-vdW-DF2's spin, so one that favours another may bind it too weakly, by up to several tenths of an eV."}, {"member": "Co(iPr-dad)2", "note": "No temperature can be given in rev-vdW-DF2, r²SCAN+rVV10, optB88-vdW and RPBE. The precursor's carbon has no sink in the model's main runs, so any that stays shuts the face, and limits the growth by assumption. A lack of deposition by the precursor alone, or a window's upper end, is therefore no sign that it's stable. In the other limit, if its carbon can also become graphite with no barrier, which may be too easy, the precursor alone first goes on depositing at 475 °C in rev-vdW-DF2. Only bare C atoms and chains become graphite, so any other fragments can jam the face, and delay that by over 100 K."}, {"member": "Co(tmeda)Cl2", "note": "No temperature can be given in rev-vdW-DF2, r²SCAN+rVV10, optB88-vdW and RPBE. The precursor's carbon has no sink in the model's main runs, so any that stays shuts the face, and limits the growth by assumption. A lack of deposition by the precursor alone, or a window's upper end, is therefore no sign that it's stable. In the other limit, if its carbon can also become graphite with no barrier, which may be too easy, the precursor alone first goes on depositing at 500 °C in rev-vdW-DF2. Only bare C atoms and chains become graphite, so any other fragments can jam the face, and delay that by over 100 K."}, {"member": "Co2(CO)8", "note": "Perhaps lower in optB88-vdW and RPBE. Any metal from the precursor by itself grows at this compound face's rates, though it would soon cover the face, so such growth may be false. The precursor's carbon has no sink in the model's main runs, so any that stays shuts the face, and limits the growth by assumption. A lack of deposition by the precursor alone, or a window's upper end, is therefore no sign that it's stable. In the other limit, if its carbon can also become graphite with no barrier, which may be too easy, the precursor alone first goes on depositing at 75 °C in rev-vdW-DF2. Only bare C atoms and chains become graphite, so any other fragments can jam the face, and delay that by over 100 K.", "rev-vdW-DF2": 348.0, "r²SCAN+rVV10": 373.0, "optB88-vdW": 323.0, "RPBE": 323.0}, {"member": "CoCl2", "note": "None up to 923 K in r²SCAN+rVV10 and RPBE. For this halide the functionals may err downhill. rev-vdW-DF2's enthalpy of 1/2 [CoCl2]2(g) → Co(s) + Cl2(g) at 25 °C is 0.99 eV, 40% under ωB97M-V's 1.66 (which uses the metal's measured sublimation), and optB88-vdW's is near it. So their growth, above all by the precursor alone, may be false or begin too cold. Any metal from the precursor by itself grows at this compound face's rates, though it would soon cover the face, so such growth may be false. In rev-vdW-DF2 CoCl2's dose is over 10,000 times its vapour pressure at 50 to 225 °C, so it would probably just condense there. The model doesn't let it, so any growth there may be false. Near or below the simulated amounts of Cl*, DFT's layers rebuild the face or react, so their saturation is unsure, and a real face may go on reacting.", "rev-vdW-DF2": 573.0, "optB88-vdW": 598.0}, {"member": "CoCp(CO)2", "note": "No temperature can be given in rev-vdW-DF2, r²SCAN+rVV10, optB88-vdW and RPBE. The precursor's carbon has no sink in the model's main runs, so any that stays shuts the face, and limits the growth by assumption. A lack of deposition by the precursor alone, or a window's upper end, is therefore no sign that it's stable. In the other limit, if its carbon can also become graphite with no barrier, which may be too easy, the precursor alone first goes on depositing at 350 °C in rev-vdW-DF2. Only bare C atoms and chains become graphite, so any other fragments can jam the face, and delay that by over 100 K."}, {"member": "CoCp2", "note": "No temperature can be given in rev-vdW-DF2, r²SCAN+rVV10, optB88-vdW and RPBE. The precursor's carbon has no sink in the model's main runs, so any that stays shuts the face, and limits the growth by assumption. A lack of deposition by the precursor alone, or a window's upper end, is therefore no sign that it's stable. In the other limit, if its carbon can also become graphite with no barrier, which may be too easy, the precursor alone first goes on depositing at 325 °C in rev-vdW-DF2. Only bare C atoms and chains become graphite, so any other fragments can jam the face, and delay that by over 100 K."}, {"member": "CoH(PF3)4", "note": "None up to 923 K in RPBE. Any metal from the precursor by itself grows at this compound face's rates, though it would soon cover the face, so such growth may be false. AlF leaves as fast as its vapour pressure in the model allows at 275 °C in rev-vdW-DF2. That rate is an upper bound, and the pressure can be several powers of ten off, so any etching, onset or end of growth there is unsure.", "rev-vdW-DF2": 773.0, "r²SCAN+rVV10": 898.0, "optB88-vdW": 723.0}], "agreement": {"margin": 25.0, "all methods but RPBE": {"on_each_member's_sign": {"agree": 4, "disagree": 0}, "on_each_pair's_order": {"agree": 6, "disagree": 0}}, "all methods": {"on_each_member's_sign": {"agree": 4, "disagree": 0}, "on_each_pair's_order": {"agree": 6, "disagree": 0}}, "optB88-vdW against rev-vdW-DF2": {"on_each_member's_sign": {"agree": 4, "disagree": 0}, "on_each_pair's_order": {"agree": 6, "disagree": 0}, "mean_difference": -18.8, "mean_absolute_difference_as_percent_of_the_mean_size": 5.9, "mean_absolute_difference_in_changes_between_members_as_percent_of_their_mean_size": 15.8}, "r²SCAN+rVV10 against rev-vdW-DF2": {"on_each_member's_sign": {"agree": 3, "disagree": 0}, "on_each_pair's_order": {"agree": 3, "disagree": 0}, "mean_difference": 75.0, "mean_absolute_difference_as_percent_of_the_mean_size": 14.6, "mean_absolute_difference_in_changes_between_members_as_percent_of_their_mean_size": 23.5}}}, {"quantity": "the lowest temperature at which one dose of the precursor by itself leaves a C atom a nm² in broken ligands, in K", "methods_and_checks": ["Our own mean-field simulations of thermal ALD on one face of the film, every 25 °C from 50 to 650 °C, with rate constants from plane-wave DFT: rev-vdW-DF2's structures and vibrations, and each functional's single points. Doses are 10 Pa of the precursor for 2 s and 100 Pa of each co-reactant for 10 s. optB88-vdW is close kin to rev-vdW-DF2, and RPBE has no dispersion, which can give a molecule a false barrier to landing. The model has only the film's own surface and buries free carbon only where a quantity says so, so it can miss the decomposition that ends a real window. It assumes that by-products never return, so that an uphill cycle can run, that a dose of Si or B limits itself, and that just one layer of a compound film can react in a cycle, and mixes freely. It also assumes that H and a co-reactant's own species don't crowd the precursor's, though in DFT's layers they do. Many windows rest on that, so a note gives rev-vdW-DF2's value with shared crowding where it differs. Each cycle has its own list of steps, whose choice can change a carbon-bearing precursor's growth hundreds of times, and decide whether there is any. A full layer can jam, since a step's products need their whole size in it, which can give a false lack of growth. Growth can be very sensitive to those sizes: making one residue 7% smaller cut one cycle's a hundredfold, and giving fragments that differ only in H their own sizes, in place of one, moved some onsets by over 200 K, in several functionals alike. Growth counts as the film's where it's near its composition, the precursor doesn't go on depositing with its residues, and no one foreign solid stays favoured, with over one atom a nm² of its foreign elements on the face, through all the doses (in unlimited growth, the precursor's) of the last cycle, or of most of the last ones where they swing. One usually is after some dose, so a real film may be impure. Growth doesn't count as self-limited where a longer dose of the precursor, or of a co-reactant with Al or Zn, was found to raise the deposit steeply, to several layers. All four functionals put every checked deposition from a halide, a carbonyl or RuO4 too far uphill, by about half of its enthalpy's mean size, so a lack of growth, or etching, may be false even where they agree. This model missed our pass mark against published processes (70% of each outcome right, and temperatures within 50 K, better than guessing their median and 75% in order). So did an earlier version, whose cases guided its changes. It ran at its own doses, on flat faces, and is fitted to no case, but wasn't built blind to any. Growth counted, self-limited or not, at any temperature that the paper tried, unless one foreign solid stayed favoured. The figures are rev-vdW-DF2's. Its new cases are too few for a pass. Of 6 processes that grew the metal, it grew it in 3, but all of those are just old cases with one more dose. In 6 that grew an oxide or a nitride, it grew no metal, but nothing else either. For 7 precursors, its temperatures of decomposition were a mean 219 K from the published ones (42% of the absolute temperature; +162 K with its sign), or 120 K (23%; +40 K) if their carbon can become graphite, against 85 K for guessing their median. Many of the published ones are only upper bounds, and one is disputed. On the old cases, which are no test of the changes, it grew the metal in 19 of the 24 that did (RPBE in 4, and rev-vdW-DF2 in 2 if every adsorbate crowds every other), and wrongly in 3 of the 11 that didn't. It was off by 78 K (16%; +58 K) in 18 lowest reported temperatures of growth, against 47 K for guessing, and by 267 K (50%; +255 K) in 8 of decomposition, or 126 K (24%; +37 K) with graphite, against 86 K. Temperatures outside 50 to 650 °C count as those ends, and without graphite 9 of the 15 precursors didn't decompose below 650 °C. Most of the processes that grew the metal burn the ligands of Ru, Rh or Ir, and none confirms the model's growth from a chloride, or of a silicide or an aluminide. The model also missed our pass mark on published processes for Co, Cu, Ni, Pt, W and four nitrides, with no silicide or aluminide among them. They were listed beforehand, but the model was then changed after runs on closely related cycles, and a few weren't calculated. In rev-vdW-DF2 it grew the metal in 13 of 15 that did (7 if every adsorbate crowds every other, and 4 in RPBE), though two of those were only a Cu precursor's own decomposition. The count stayed at 13 until more of nitrogen's steps were added, which made it 14, but that came after these results had been seen, so the gain is no test. It grew the metal in just 2 of 12 more that had been set aside as poorer tests. It grew a conducting nitride in 2 of 10 that did, and only from 450 °C. Of 28 that gave an oxide, another nitride or nothing, it wrongly grew the conductor in 11 (4 with that crowding), and nothing in 14. With O₂ or O₃ as the only co-reactant, all 12 processes of Co, Cu, Ni and W really gave oxides, but it gave the metal in 7. It was off by a mean 122 K (23% of the absolute temperature; +89 K with its sign) in 11 lowest reported temperatures of growth, most of all on the nitrides, against 79 K for guessing their median. In 11 temperatures of decomposition, many only bounds and none on Cu or Ni, it was off by 264 K (51%; +264 K), or 135 K (26%; +84 K) with graphite, against 66 K. Those figures count as 650 °C the 2 that didn't grow below that, and the 7 that didn't decompose (1 with graphite)."], "members": [{"member": "Co(CH2CHCH2)(CO)3", "note": "None up to 923 K in RPBE. Perhaps lower in rev-vdW-DF2, r²SCAN+rVV10 and optB88-vdW. Any metal from the precursor by itself grows at this compound face's rates, though it would soon cover the face, so such growth may be false. The precursor's carbon has no sink in the model's main runs, so any that stays shuts the face, and limits the growth by assumption. A lack of deposition by the precursor alone, or a window's upper end, is therefore no sign that it's stable. In the other limit, if its carbon can also become graphite with no barrier, which may be too easy, the precursor alone first goes on depositing at 150 °C in rev-vdW-DF2. Only bare C atoms and chains become graphite, so any other fragments can jam the face, and delay that by over 100 K.", "rev-vdW-DF2": 323.0, "r²SCAN+rVV10": 323.0, "optB88-vdW": 323.0}, {"member": "Co(CO)3(NO)", "note": "None up to 923 K in rev-vdW-DF2, r²SCAN+rVV10, optB88-vdW and RPBE. Any metal from the precursor by itself grows at this compound face's rates, though it would soon cover the face, so such growth may be false. The precursor's carbon has no sink in the model's main runs, so any that stays shuts the face, and limits the growth by assumption. A lack of deposition by the precursor alone, or a window's upper end, is therefore no sign that it's stable. In the other limit, if its carbon can also become graphite with no barrier, which may be too easy, the precursor alone still stops up to 650 °C in rev-vdW-DF2. Other residues, or fragments that don't reach bare C, can still shut the face, so that is no sign of stability either. Near or below the simulated amounts of N*, DFT's layers rebuild the face or react, so their saturation is unsure, and a real face may go on reacting."}, {"member": "Co(EtCp)2", "note": "None up to 923 K in RPBE. Perhaps lower in rev-vdW-DF2, r²SCAN+rVV10 and optB88-vdW. The precursor's carbon has no sink in the model's main runs, so any that stays shuts the face, and limits the growth by assumption. A lack of deposition by the precursor alone, or a window's upper end, is therefore no sign that it's stable. In the other limit, if its carbon can also become graphite with no barrier, which may be too easy, the precursor alone first goes on depositing at 550 °C in rev-vdW-DF2. Only bare C atoms and chains become graphite, so any other fragments can jam the face, and delay that by over 100 K.", "rev-vdW-DF2": 323.0, "r²SCAN+rVV10": 323.0, "optB88-vdW": 323.0}, {"member": "Co(Me-amd)2", "note": "Perhaps lower in rev-vdW-DF2, r²SCAN+rVV10, optB88-vdW and RPBE. The precursor's carbon has no sink in the model's main runs, so any that stays shuts the face, and limits the growth by assumption. A lack of deposition by the precursor alone, or a window's upper end, is therefore no sign that it's stable. In the other limit, if its carbon can also become graphite with no barrier, which may be too easy, the precursor alone first goes on depositing at 150 °C in rev-vdW-DF2. Only bare C atoms and chains become graphite, so any other fragments can jam the face, and delay that by over 100 K. Each functional takes free Co(Me-amd)2 at its own lowest spin, with 1 unpaired electron in rev-vdW-DF2, but 3 in r²SCAN+rVV10. On the face they all began from rev-vdW-DF2's spin, so one that favours another may bind it too weakly, by up to several tenths of an eV.", "rev-vdW-DF2": 323.0, "r²SCAN+rVV10": 323.0, "optB88-vdW": 323.0, "RPBE": 323.0}, {"member": "Co(acac)2", "note": "None up to 923 K in RPBE. Perhaps lower in rev-vdW-DF2, r²SCAN+rVV10 and optB88-vdW. The precursor's carbon has no sink in the model's main runs, so any that stays shuts the face, and limits the growth by assumption. A lack of deposition by the precursor alone, or a window's upper end, is therefore no sign that it's stable. In the other limit, if its carbon can also become graphite with no barrier, which may be too easy, the precursor alone first goes on depositing at 600 °C in rev-vdW-DF2. Only bare C atoms and chains become graphite, so any other fragments can jam the face, and delay that by over 100 K. Each functional takes free Co(acac)2 at its own lowest spin, with 1 unpaired electron in rev-vdW-DF2, but 3 in r²SCAN+rVV10. On the face they all began from rev-vdW-DF2's spin, so one that favours another may bind it too weakly, by up to several tenths of an eV.", "rev-vdW-DF2": 323.0, "r²SCAN+rVV10": 323.0, "optB88-vdW": 323.0}, {"member": "Co(acac)3", "note": "None up to 923 K in RPBE. Perhaps lower in rev-vdW-DF2, r²SCAN+rVV10 and optB88-vdW. The precursor's carbon has no sink in the model's main runs, so any that stays shuts the face, and limits the growth by assumption. A lack of deposition by the precursor alone, or a window's upper end, is therefore no sign that it's stable. In the other limit, if its carbon can also become graphite with no barrier, which may be too easy, the precursor alone first goes on depositing at 550 °C in rev-vdW-DF2. Only bare C atoms and chains become graphite, so any other fragments can jam the face, and delay that by over 100 K.", "rev-vdW-DF2": 323.0, "r²SCAN+rVV10": 323.0, "optB88-vdW": 323.0}, {"member": "Co(iPr-amd)2", "note": "None up to 923 K in RPBE. Perhaps lower in rev-vdW-DF2, r²SCAN+rVV10 and optB88-vdW. As the precursor lands, a ligand already lets go of much of its hold on the metal, so its binding includes that, and its first barriers aren't those of the whole molecule. Whether a search finds such a form is partly chance, and can make similar precursors' binding differ by over 2 eV. The precursor's carbon has no sink in the model's main runs, so any that stays shuts the face, and limits the growth by assumption. A lack of deposition by the precursor alone, or a window's upper end, is therefore no sign that it's stable. In the other limit, if its carbon can also become graphite with no barrier, which may be too easy, the precursor alone first goes on depositing at 475 °C in rev-vdW-DF2. Only bare C atoms and chains become graphite, so any other fragments can jam the face, and delay that by over 100 K. Each functional takes free Co(iPr-amd)2 at its own lowest spin, with 1 unpaired electron in rev-vdW-DF2, but 3 in r²SCAN+rVV10 and 3 in RPBE. On the face they all began from rev-vdW-DF2's spin, so one that favours another may bind it too weakly, by up to several tenths of an eV.", "rev-vdW-DF2": 323.0, "r²SCAN+rVV10": 323.0, "optB88-vdW": 323.0}, {"member": "Co(iPr-dad)2", "note": "None up to 923 K in RPBE. Perhaps lower in rev-vdW-DF2, r²SCAN+rVV10 and optB88-vdW. The precursor's carbon has no sink in the model's main runs, so any that stays shuts the face, and limits the growth by assumption. A lack of deposition by the precursor alone, or a window's upper end, is therefore no sign that it's stable. In the other limit, if its carbon can also become graphite with no barrier, which may be too easy, the precursor alone first goes on depositing at 475 °C in rev-vdW-DF2. Only bare C atoms and chains become graphite, so any other fragments can jam the face, and delay that by over 100 K.", "rev-vdW-DF2": 323.0, "r²SCAN+rVV10": 323.0, "optB88-vdW": 323.0}, {"member": "Co(tmeda)Cl2", "note": "None up to 923 K in RPBE. Perhaps lower in rev-vdW-DF2, r²SCAN+rVV10 and optB88-vdW. The precursor's carbon has no sink in the model's main runs, so any that stays shuts the face, and limits the growth by assumption. A lack of deposition by the precursor alone, or a window's upper end, is therefore no sign that it's stable. In the other limit, if its carbon can also become graphite with no barrier, which may be too easy, the precursor alone first goes on depositing at 500 °C in rev-vdW-DF2. Only bare C atoms and chains become graphite, so any other fragments can jam the face, and delay that by over 100 K.", "rev-vdW-DF2": 323.0, "r²SCAN+rVV10": 323.0, "optB88-vdW": 323.0}, {"member": "Co2(CO)8", "note": "None up to 923 K in RPBE. Any metal from the precursor by itself grows at this compound face's rates, though it would soon cover the face, so such growth may be false. The precursor's carbon has no sink in the model's main runs, so any that stays shuts the face, and limits the growth by assumption. A lack of deposition by the precursor alone, or a window's upper end, is therefore no sign that it's stable. In the other limit, if its carbon can also become graphite with no barrier, which may be too easy, the precursor alone first goes on depositing at 75 °C in rev-vdW-DF2. Only bare C atoms and chains become graphite, so any other fragments can jam the face, and delay that by over 100 K.", "rev-vdW-DF2": 848.0, "r²SCAN+rVV10": 898.0, "optB88-vdW": 823.0}, {"member": "CoCp(CO)2", "note": "Perhaps lower in rev-vdW-DF2, r²SCAN+rVV10 and optB88-vdW. The precursor's carbon has no sink in the model's main runs, so any that stays shuts the face, and limits the growth by assumption. A lack of deposition by the precursor alone, or a window's upper end, is therefore no sign that it's stable. In the other limit, if its carbon can also become graphite with no barrier, which may be too easy, the precursor alone first goes on depositing at 350 °C in rev-vdW-DF2. Only bare C atoms and chains become graphite, so any other fragments can jam the face, and delay that by over 100 K.", "rev-vdW-DF2": 323.0, "r²SCAN+rVV10": 323.0, "optB88-vdW": 323.0, "RPBE": 448.0}, {"member": "CoCp2", "note": "None up to 923 K in RPBE. Perhaps lower in rev-vdW-DF2, r²SCAN+rVV10 and optB88-vdW. The precursor's carbon has no sink in the model's main runs, so any that stays shuts the face, and limits the growth by assumption. A lack of deposition by the precursor alone, or a window's upper end, is therefore no sign that it's stable. In the other limit, if its carbon can also become graphite with no barrier, which may be too easy, the precursor alone first goes on depositing at 325 °C in rev-vdW-DF2. Only bare C atoms and chains become graphite, so any other fragments can jam the face, and delay that by over 100 K.", "rev-vdW-DF2": 323.0, "r²SCAN+rVV10": 323.0, "optB88-vdW": 323.0}], "agreement": {"margin": 25.0, "all methods but RPBE": {"on_each_member's_sign": {"agree": 11, "disagree": 0}, "on_each_pair's_order": {"agree": 10, "disagree": 0, "too_close_to_tell": 45}}, "all methods": {"on_each_member's_sign": {"agree": 11, "disagree": 0}, "on_each_pair's_order": {"agree": 10, "disagree": 0, "too_close_to_tell": 45}}, "r²SCAN+rVV10 against rev-vdW-DF2": {"on_each_member's_sign": {"agree": 11, "disagree": 0}, "on_each_pair's_order": {"agree": 10, "disagree": 0, "too_close_to_tell": 45}, "mean_difference": 4.55, "mean_absolute_difference_as_percent_of_the_mean_size": 1.2, "mean_absolute_difference_in_changes_between_members_as_percent_of_their_mean_size": 9.5}, "optB88-vdW against rev-vdW-DF2": {"on_each_member's_sign": {"agree": 11, "disagree": 0}, "on_each_pair's_order": {"agree": 10, "disagree": 0, "too_close_to_tell": 45}, "mean_difference": -2.27, "mean_absolute_difference_as_percent_of_the_mean_size": 0.6, "mean_absolute_difference_in_changes_between_members_as_percent_of_their_mean_size": 4.8}, "RPBE against rev-vdW-DF2": {"on_each_member's_sign": {"agree": 2, "disagree": 0}, "on_each_pair's_order": {"agree": 0, "disagree": 0, "too_close_to_tell": 1}, "mean_difference": 62.5, "mean_absolute_difference_as_percent_of_the_mean_size": 19.3, "mean_absolute_difference_in_changes_between_members_as_percent_of_their_mean_size": null}}}, {"quantity": "the lowest temperature at which the precursor by itself goes on depositing if its carbon can also become graphite with no barrier, in K", "methods_and_checks": ["Our own mean-field simulations of thermal ALD on one face of the film, every 25 °C from 50 to 650 °C, with rate constants from plane-wave DFT: rev-vdW-DF2's structures and vibrations, and each functional's single points. Doses are 10 Pa of the precursor for 2 s and 100 Pa of each co-reactant for 10 s. optB88-vdW is close kin to rev-vdW-DF2, and RPBE has no dispersion, which can give a molecule a false barrier to landing. The model has only the film's own surface and buries free carbon only where a quantity says so, so it can miss the decomposition that ends a real window. It assumes that by-products never return, so that an uphill cycle can run, that a dose of Si or B limits itself, and that just one layer of a compound film can react in a cycle, and mixes freely. It also assumes that H and a co-reactant's own species don't crowd the precursor's, though in DFT's layers they do. Many windows rest on that, so a note gives rev-vdW-DF2's value with shared crowding where it differs. Each cycle has its own list of steps, whose choice can change a carbon-bearing precursor's growth hundreds of times, and decide whether there is any. A full layer can jam, since a step's products need their whole size in it, which can give a false lack of growth. Growth can be very sensitive to those sizes: making one residue 7% smaller cut one cycle's a hundredfold, and giving fragments that differ only in H their own sizes, in place of one, moved some onsets by over 200 K, in several functionals alike. Growth counts as the film's where it's near its composition, the precursor doesn't go on depositing with its residues, and no one foreign solid stays favoured, with over one atom a nm² of its foreign elements on the face, through all the doses (in unlimited growth, the precursor's) of the last cycle, or of most of the last ones where they swing. One usually is after some dose, so a real film may be impure. Growth doesn't count as self-limited where a longer dose of the precursor, or of a co-reactant with Al or Zn, was found to raise the deposit steeply, to several layers. All four functionals put every checked deposition from a halide, a carbonyl or RuO4 too far uphill, by about half of its enthalpy's mean size, so a lack of growth, or etching, may be false even where they agree. This model missed our pass mark against published processes (70% of each outcome right, and temperatures within 50 K, better than guessing their median and 75% in order). So did an earlier version, whose cases guided its changes. It ran at its own doses, on flat faces, and is fitted to no case, but wasn't built blind to any. Growth counted, self-limited or not, at any temperature that the paper tried, unless one foreign solid stayed favoured. The figures are rev-vdW-DF2's. Its new cases are too few for a pass. Of 6 processes that grew the metal, it grew it in 3, but all of those are just old cases with one more dose. In 6 that grew an oxide or a nitride, it grew no metal, but nothing else either. For 7 precursors, its temperatures of decomposition were a mean 219 K from the published ones (42% of the absolute temperature; +162 K with its sign), or 120 K (23%; +40 K) if their carbon can become graphite, against 85 K for guessing their median. Many of the published ones are only upper bounds, and one is disputed. On the old cases, which are no test of the changes, it grew the metal in 19 of the 24 that did (RPBE in 4, and rev-vdW-DF2 in 2 if every adsorbate crowds every other), and wrongly in 3 of the 11 that didn't. It was off by 78 K (16%; +58 K) in 18 lowest reported temperatures of growth, against 47 K for guessing, and by 267 K (50%; +255 K) in 8 of decomposition, or 126 K (24%; +37 K) with graphite, against 86 K. Temperatures outside 50 to 650 °C count as those ends, and without graphite 9 of the 15 precursors didn't decompose below 650 °C. Most of the processes that grew the metal burn the ligands of Ru, Rh or Ir, and none confirms the model's growth from a chloride, or of a silicide or an aluminide. The model also missed our pass mark on published processes for Co, Cu, Ni, Pt, W and four nitrides, with no silicide or aluminide among them. They were listed beforehand, but the model was then changed after runs on closely related cycles, and a few weren't calculated. In rev-vdW-DF2 it grew the metal in 13 of 15 that did (7 if every adsorbate crowds every other, and 4 in RPBE), though two of those were only a Cu precursor's own decomposition. The count stayed at 13 until more of nitrogen's steps were added, which made it 14, but that came after these results had been seen, so the gain is no test. It grew the metal in just 2 of 12 more that had been set aside as poorer tests. It grew a conducting nitride in 2 of 10 that did, and only from 450 °C. Of 28 that gave an oxide, another nitride or nothing, it wrongly grew the conductor in 11 (4 with that crowding), and nothing in 14. With O₂ or O₃ as the only co-reactant, all 12 processes of Co, Cu, Ni and W really gave oxides, but it gave the metal in 7. It was off by a mean 122 K (23% of the absolute temperature; +89 K with its sign) in 11 lowest reported temperatures of growth, most of all on the nitrides, against 79 K for guessing their median. In 11 temperatures of decomposition, many only bounds and none on Cu or Ni, it was off by 264 K (51%; +264 K), or 135 K (26%; +84 K) with graphite, against 66 K. Those figures count as 650 °C the 2 that didn't grow below that, and the 7 that didn't decompose (1 with graphite)."], "members": [{"member": "Co(CH2CHCH2)(CO)3", "note": "No temperature can be given in RPBE. With shared crowding, 448 K. Any metal from the precursor by itself grows at this compound face's rates, though it would soon cover the face, so such growth may be false. The precursor's carbon has no sink in the model's main runs, so any that stays shuts the face, and limits the growth by assumption. A lack of deposition by the precursor alone, or a window's upper end, is therefore no sign that it's stable. In the other limit, if its carbon can also become graphite with no barrier, which may be too easy, the precursor alone first goes on depositing at 150 °C in rev-vdW-DF2. Only bare C atoms and chains become graphite, so any other fragments can jam the face, and delay that by over 100 K.", "rev-vdW-DF2": 423.0, "r²SCAN+rVV10": 473.0, "optB88-vdW": 398.0}, {"member": "Co(CO)3(NO)", "note": "No temperature can be given in rev-vdW-DF2, r²SCAN+rVV10 and optB88-vdW. Any metal from the precursor by itself grows at this compound face's rates, though it would soon cover the face, so such growth may be false. The precursor's carbon has no sink in the model's main runs, so any that stays shuts the face, and limits the growth by assumption. A lack of deposition by the precursor alone, or a window's upper end, is therefore no sign that it's stable. In the other limit, if its carbon can also become graphite with no barrier, which may be too easy, the precursor alone still stops up to 650 °C in rev-vdW-DF2. Other residues, or fragments that don't reach bare C, can still shut the face, so that is no sign of stability either. Near or below the simulated amounts of N*, DFT's layers rebuild the face or react, so their saturation is unsure, and a real face may go on reacting.", "RPBE": 848.0}, {"member": "Co(EtCp)2", "note": "No temperature can be given in RPBE. The precursor's carbon has no sink in the model's main runs, so any that stays shuts the face, and limits the growth by assumption. A lack of deposition by the precursor alone, or a window's upper end, is therefore no sign that it's stable. In the other limit, if its carbon can also become graphite with no barrier, which may be too easy, the precursor alone first goes on depositing at 550 °C in rev-vdW-DF2. Only bare C atoms and chains become graphite, so any other fragments can jam the face, and delay that by over 100 K.", "rev-vdW-DF2": 823.0, "r²SCAN+rVV10": 823.0}, {"member": "Co(Me-amd)2", "note": "No temperature can be given in RPBE. With shared crowding, 473 K. The precursor's carbon has no sink in the model's main runs, so any that stays shuts the face, and limits the growth by assumption. A lack of deposition by the precursor alone, or a window's upper end, is therefore no sign that it's stable. In the other limit, if its carbon can also become graphite with no barrier, which may be too easy, the precursor alone first goes on depositing at 150 °C in rev-vdW-DF2. Only bare C atoms and chains become graphite, so any other fragments can jam the face, and delay that by over 100 K. Each functional takes free Co(Me-amd)2 at its own lowest spin, with 1 unpaired electron in rev-vdW-DF2, but 3 in r²SCAN+rVV10. On the face they all began from rev-vdW-DF2's spin, so one that favours another may bind it too weakly, by up to several tenths of an eV.", "rev-vdW-DF2": 423.0, "r²SCAN+rVV10": 498.0, "optB88-vdW": 423.0}, {"member": "Co(acac)2", "note": "No temperature can be given in r²SCAN+rVV10 and RPBE. The precursor's carbon has no sink in the model's main runs, so any that stays shuts the face, and limits the growth by assumption. A lack of deposition by the precursor alone, or a window's upper end, is therefore no sign that it's stable. In the other limit, if its carbon can also become graphite with no barrier, which may be too easy, the precursor alone first goes on depositing at 600 °C in rev-vdW-DF2. Only bare C atoms and chains become graphite, so any other fragments can jam the face, and delay that by over 100 K. Each functional takes free Co(acac)2 at its own lowest spin, with 1 unpaired electron in rev-vdW-DF2, but 3 in r²SCAN+rVV10. On the face they all began from rev-vdW-DF2's spin, so one that favours another may bind it too weakly, by up to several tenths of an eV.", "rev-vdW-DF2": 873.0, "optB88-vdW": 923.0}, {"member": "Co(acac)3", "note": "No temperature can be given in RPBE. With shared crowding, 848 K. The precursor's carbon has no sink in the model's main runs, so any that stays shuts the face, and limits the growth by assumption. A lack of deposition by the precursor alone, or a window's upper end, is therefore no sign that it's stable. In the other limit, if its carbon can also become graphite with no barrier, which may be too easy, the precursor alone first goes on depositing at 550 °C in rev-vdW-DF2. Only bare C atoms and chains become graphite, so any other fragments can jam the face, and delay that by over 100 K.", "rev-vdW-DF2": 823.0, "r²SCAN+rVV10": 898.0, "optB88-vdW": 873.0}, {"member": "Co(iPr-amd)2", "note": "No temperature can be given in r²SCAN+rVV10 and RPBE. As the precursor lands, a ligand already lets go of much of its hold on the metal, so its binding includes that, and its first barriers aren't those of the whole molecule. Whether a search finds such a form is partly chance, and can make similar precursors' binding differ by over 2 eV. The precursor's carbon has no sink in the model's main runs, so any that stays shuts the face, and limits the growth by assumption. A lack of deposition by the precursor alone, or a window's upper end, is therefore no sign that it's stable. In the other limit, if its carbon can also become graphite with no barrier, which may be too easy, the precursor alone first goes on depositing at 475 °C in rev-vdW-DF2. Only bare C atoms and chains become graphite, so any other fragments can jam the face, and delay that by over 100 K. Each functional takes free Co(iPr-amd)2 at its own lowest spin, with 1 unpaired electron in rev-vdW-DF2, but 3 in r²SCAN+rVV10 and 3 in RPBE. On the face they all began from rev-vdW-DF2's spin, so one that favours another may bind it too weakly, by up to several tenths of an eV.", "optB88-vdW": 723.0}, {"member": "Co(iPr-dad)2", "note": "No temperature can be given in RPBE. The precursor's carbon has no sink in the model's main runs, so any that stays shuts the face, and limits the growth by assumption. A lack of deposition by the precursor alone, or a window's upper end, is therefore no sign that it's stable. In the other limit, if its carbon can also become graphite with no barrier, which may be too easy, the precursor alone first goes on depositing at 475 °C in rev-vdW-DF2. Only bare C atoms and chains become graphite, so any other fragments can jam the face, and delay that by over 100 K.", "r²SCAN+rVV10": 923.0, "optB88-vdW": 698.0}, {"member": "Co(tmeda)Cl2", "note": "No temperature can be given in RPBE. With shared crowding, 873 K. The precursor's carbon has no sink in the model's main runs, so any that stays shuts the face, and limits the growth by assumption. A lack of deposition by the precursor alone, or a window's upper end, is therefore no sign that it's stable. In the other limit, if its carbon can also become graphite with no barrier, which may be too easy, the precursor alone first goes on depositing at 500 °C in rev-vdW-DF2. Only bare C atoms and chains become graphite, so any other fragments can jam the face, and delay that by over 100 K.", "rev-vdW-DF2": 773.0, "r²SCAN+rVV10": 898.0}, {"member": "Co2(CO)8", "note": "Perhaps lower in optB88-vdW and RPBE. Any metal from the precursor by itself grows at this compound face's rates, though it would soon cover the face, so such growth may be false. The precursor's carbon has no sink in the model's main runs, so any that stays shuts the face, and limits the growth by assumption. A lack of deposition by the precursor alone, or a window's upper end, is therefore no sign that it's stable. In the other limit, if its carbon can also become graphite with no barrier, which may be too easy, the precursor alone first goes on depositing at 75 °C in rev-vdW-DF2. Only bare C atoms and chains become graphite, so any other fragments can jam the face, and delay that by over 100 K.", "rev-vdW-DF2": 348.0, "r²SCAN+rVV10": 373.0, "optB88-vdW": 323.0, "RPBE": 323.0}, {"member": "CoCp(CO)2", "note": "With shared crowding, 673 K. The precursor's carbon has no sink in the model's main runs, so any that stays shuts the face, and limits the growth by assumption. A lack of deposition by the precursor alone, or a window's upper end, is therefore no sign that it's stable. In the other limit, if its carbon can also become graphite with no barrier, which may be too easy, the precursor alone first goes on depositing at 350 °C in rev-vdW-DF2. Only bare C atoms and chains become graphite, so any other fragments can jam the face, and delay that by over 100 K.", "rev-vdW-DF2": 623.0, "r²SCAN+rVV10": 598.0, "optB88-vdW": 673.0, "RPBE": 648.0}, {"member": "CoCp2", "note": "No temperature can be given in RPBE. With shared crowding, 648 K. The precursor's carbon has no sink in the model's main runs, so any that stays shuts the face, and limits the growth by assumption. A lack of deposition by the precursor alone, or a window's upper end, is therefore no sign that it's stable. In the other limit, if its carbon can also become graphite with no barrier, which may be too easy, the precursor alone first goes on depositing at 325 °C in rev-vdW-DF2. Only bare C atoms and chains become graphite, so any other fragments can jam the face, and delay that by over 100 K.", "rev-vdW-DF2": 598.0, "r²SCAN+rVV10": 573.0, "optB88-vdW": 623.0}]}, {"quantity": "the width of the film's window of self-limited growth up to 400 °C, in K (25 for each temperature in it)", "methods_and_checks": ["Our own mean-field simulations of thermal ALD on one face of the film, every 25 °C from 50 to 650 °C, with rate constants from plane-wave DFT: rev-vdW-DF2's structures and vibrations, and each functional's single points. Doses are 10 Pa of the precursor for 2 s and 100 Pa of each co-reactant for 10 s. optB88-vdW is close kin to rev-vdW-DF2, and RPBE has no dispersion, which can give a molecule a false barrier to landing. The model has only the film's own surface and buries free carbon only where a quantity says so, so it can miss the decomposition that ends a real window. It assumes that by-products never return, so that an uphill cycle can run, that a dose of Si or B limits itself, and that just one layer of a compound film can react in a cycle, and mixes freely. It also assumes that H and a co-reactant's own species don't crowd the precursor's, though in DFT's layers they do. Many windows rest on that, so a note gives rev-vdW-DF2's value with shared crowding where it differs. Each cycle has its own list of steps, whose choice can change a carbon-bearing precursor's growth hundreds of times, and decide whether there is any. A full layer can jam, since a step's products need their whole size in it, which can give a false lack of growth. Growth can be very sensitive to those sizes: making one residue 7% smaller cut one cycle's a hundredfold, and giving fragments that differ only in H their own sizes, in place of one, moved some onsets by over 200 K, in several functionals alike. Growth counts as the film's where it's near its composition, the precursor doesn't go on depositing with its residues, and no one foreign solid stays favoured, with over one atom a nm² of its foreign elements on the face, through all the doses (in unlimited growth, the precursor's) of the last cycle, or of most of the last ones where they swing. One usually is after some dose, so a real film may be impure. Growth doesn't count as self-limited where a longer dose of the precursor, or of a co-reactant with Al or Zn, was found to raise the deposit steeply, to several layers. All four functionals put every checked deposition from a halide, a carbonyl or RuO4 too far uphill, by about half of its enthalpy's mean size, so a lack of growth, or etching, may be false even where they agree. This model missed our pass mark against published processes (70% of each outcome right, and temperatures within 50 K, better than guessing their median and 75% in order). So did an earlier version, whose cases guided its changes. It ran at its own doses, on flat faces, and is fitted to no case, but wasn't built blind to any. Growth counted, self-limited or not, at any temperature that the paper tried, unless one foreign solid stayed favoured. The figures are rev-vdW-DF2's. Its new cases are too few for a pass. Of 6 processes that grew the metal, it grew it in 3, but all of those are just old cases with one more dose. In 6 that grew an oxide or a nitride, it grew no metal, but nothing else either. For 7 precursors, its temperatures of decomposition were a mean 219 K from the published ones (42% of the absolute temperature; +162 K with its sign), or 120 K (23%; +40 K) if their carbon can become graphite, against 85 K for guessing their median. Many of the published ones are only upper bounds, and one is disputed. On the old cases, which are no test of the changes, it grew the metal in 19 of the 24 that did (RPBE in 4, and rev-vdW-DF2 in 2 if every adsorbate crowds every other), and wrongly in 3 of the 11 that didn't. It was off by 78 K (16%; +58 K) in 18 lowest reported temperatures of growth, against 47 K for guessing, and by 267 K (50%; +255 K) in 8 of decomposition, or 126 K (24%; +37 K) with graphite, against 86 K. Temperatures outside 50 to 650 °C count as those ends, and without graphite 9 of the 15 precursors didn't decompose below 650 °C. Most of the processes that grew the metal burn the ligands of Ru, Rh or Ir, and none confirms the model's growth from a chloride, or of a silicide or an aluminide. The model also missed our pass mark on published processes for Co, Cu, Ni, Pt, W and four nitrides, with no silicide or aluminide among them. They were listed beforehand, but the model was then changed after runs on closely related cycles, and a few weren't calculated. In rev-vdW-DF2 it grew the metal in 13 of 15 that did (7 if every adsorbate crowds every other, and 4 in RPBE), though two of those were only a Cu precursor's own decomposition. The count stayed at 13 until more of nitrogen's steps were added, which made it 14, but that came after these results had been seen, so the gain is no test. It grew the metal in just 2 of 12 more that had been set aside as poorer tests. It grew a conducting nitride in 2 of 10 that did, and only from 450 °C. Of 28 that gave an oxide, another nitride or nothing, it wrongly grew the conductor in 11 (4 with that crowding), and nothing in 14. With O₂ or O₃ as the only co-reactant, all 12 processes of Co, Cu, Ni and W really gave oxides, but it gave the metal in 7. It was off by a mean 122 K (23% of the absolute temperature; +89 K with its sign) in 11 lowest reported temperatures of growth, most of all on the nitrides, against 79 K for guessing their median. In 11 temperatures of decomposition, many only bounds and none on Cu or Ni, it was off by 264 K (51%; +264 K), or 135 K (26%; +84 K) with graphite, against 66 K. Those figures count as 650 °C the 2 that didn't grow below that, and the 7 that didn't decompose (1 with graphite)."], "members": [{"member": "Co(CH2CHCH2)(CO)3", "note": "Any metal from the precursor by itself grows at this compound face's rates, though it would soon cover the face, so such growth may be false. The precursor's carbon has no sink in the model's main runs, so any that stays shuts the face, and limits the growth by assumption. A lack of deposition by the precursor alone, or a window's upper end, is therefore no sign that it's stable. In the other limit, if its carbon can also become graphite with no barrier, which may be too easy, the precursor alone first goes on depositing at 150 °C in rev-vdW-DF2. Only bare C atoms and chains become graphite, so any other fragments can jam the face, and delay that by over 100 K.", "rev-vdW-DF2": 0.0, "r²SCAN+rVV10": 0.0, "optB88-vdW": 0.0, "RPBE": 0.0}, {"member": "Co(CO)3(NO)", "note": "Any metal from the precursor by itself grows at this compound face's rates, though it would soon cover the face, so such growth may be false. The precursor's carbon has no sink in the model's main runs, so any that stays shuts the face, and limits the growth by assumption. A lack of deposition by the precursor alone, or a window's upper end, is therefore no sign that it's stable. In the other limit, if its carbon can also become graphite with no barrier, which may be too easy, the precursor alone still stops up to 650 °C in rev-vdW-DF2. Other residues, or fragments that don't reach bare C, can still shut the face, so that is no sign of stability either. Near or below the simulated amounts of N*, DFT's layers rebuild the face or react, so their saturation is unsure, and a real face may go on reacting.", "rev-vdW-DF2": 0.0, "r²SCAN+rVV10": 0.0, "optB88-vdW": 0.0, "RPBE": 0.0}, {"member": "Co(EtCp)2", "note": "The precursor's carbon has no sink in the model's main runs, so any that stays shuts the face, and limits the growth by assumption. A lack of deposition by the precursor alone, or a window's upper end, is therefore no sign that it's stable. In the other limit, if its carbon can also become graphite with no barrier, which may be too easy, the precursor alone first goes on depositing at 550 °C in rev-vdW-DF2. Only bare C atoms and chains become graphite, so any other fragments can jam the face, and delay that by over 100 K.", "rev-vdW-DF2": 0.0, "r²SCAN+rVV10": 0.0, "optB88-vdW": 0.0, "RPBE": 0.0}, {"member": "Co(Me-amd)2", "note": "The precursor's own deposition leaves 0 K of rev-vdW-DF2's window if its carbon can also become graphite with no barrier. At 375 °C rev-vdW-DF2 favours solid C after Co(Me-amd)2, by 1.06 eV an atom; and C after AlI3, by 1.06 eV an atom. The model keeps such atoms on top, for another dose to remove, so a real film may be less pure, or that solid. The precursor's carbon has no sink in the model's main runs, so any that stays shuts the face, and limits the growth by assumption. A lack of deposition by the precursor alone, or a window's upper end, is therefore no sign that it's stable. In the other limit, if its carbon can also become graphite with no barrier, which may be too easy, the precursor alone first goes on depositing at 150 °C in rev-vdW-DF2. Only bare C atoms and chains become graphite, so any other fragments can jam the face, and delay that by over 100 K. Each functional takes free Co(Me-amd)2 at its own lowest spin, with 1 unpaired electron in rev-vdW-DF2, but 3 in r²SCAN+rVV10. On the face they all began from rev-vdW-DF2's spin, so one that favours another may bind it too weakly, by up to several tenths of an eV.", "rev-vdW-DF2": 75.0, "r²SCAN+rVV10": 0.0, "optB88-vdW": 0.0, "RPBE": 0.0}, {"member": "Co(acac)2", "note": "The precursor's carbon has no sink in the model's main runs, so any that stays shuts the face, and limits the growth by assumption. A lack of deposition by the precursor alone, or a window's upper end, is therefore no sign that it's stable. In the other limit, if its carbon can also become graphite with no barrier, which may be too easy, the precursor alone first goes on depositing at 600 °C in rev-vdW-DF2. Only bare C atoms and chains become graphite, so any other fragments can jam the face, and delay that by over 100 K. Each functional takes free Co(acac)2 at its own lowest spin, with 1 unpaired electron in rev-vdW-DF2, but 3 in r²SCAN+rVV10. On the face they all began from rev-vdW-DF2's spin, so one that favours another may bind it too weakly, by up to several tenths of an eV.", "rev-vdW-DF2": 0.0, "r²SCAN+rVV10": 0.0, "optB88-vdW": 0.0, "RPBE": 0.0}, {"member": "Co(acac)3", "note": "With shared crowding, 0 K. At 400 °C rev-vdW-DF2 favours solid Al2O3 after Co(acac)3, by 0.90 eV an atom; and C after AlI3, by 0.58 eV an atom. The model keeps such atoms on top, for another dose to remove, so a real film may be less pure, or that solid. The precursor's carbon has no sink in the model's main runs, so any that stays shuts the face, and limits the growth by assumption. A lack of deposition by the precursor alone, or a window's upper end, is therefore no sign that it's stable. In the other limit, if its carbon can also become graphite with no barrier, which may be too easy, the precursor alone first goes on depositing at 550 °C in rev-vdW-DF2. Only bare C atoms and chains become graphite, so any other fragments can jam the face, and delay that by over 100 K.", "rev-vdW-DF2": 25.0, "r²SCAN+rVV10": 0.0, "optB88-vdW": 0.0, "RPBE": 0.0}, {"member": "Co(iPr-amd)2", "note": "With shared crowding, 0 K. At 400 °C rev-vdW-DF2 favours solid AlN after Co(iPr-amd)2, by 0.86 eV an atom; and C after AlI3, by 0.73 eV an atom. The model keeps such atoms on top, for another dose to remove, so a real film may be less pure, or that solid. As the precursor lands, a ligand already lets go of much of its hold on the metal, so its binding includes that, and its first barriers aren't those of the whole molecule. Whether a search finds such a form is partly chance, and can make similar precursors' binding differ by over 2 eV. The precursor's carbon has no sink in the model's main runs, so any that stays shuts the face, and limits the growth by assumption. A lack of deposition by the precursor alone, or a window's upper end, is therefore no sign that it's stable. In the other limit, if its carbon can also become graphite with no barrier, which may be too easy, the precursor alone first goes on depositing at 475 °C in rev-vdW-DF2. Only bare C atoms and chains become graphite, so any other fragments can jam the face, and delay that by over 100 K. Each functional takes free Co(iPr-amd)2 at its own lowest spin, with 1 unpaired electron in rev-vdW-DF2, but 3 in r²SCAN+rVV10 and 3 in RPBE. On the face they all began from rev-vdW-DF2's spin, so one that favours another may bind it too weakly, by up to several tenths of an eV.", "rev-vdW-DF2": 25.0, "r²SCAN+rVV10": 0.0, "optB88-vdW": 25.0, "RPBE": 0.0}, {"member": "Co(iPr-dad)2", "note": "With shared crowding, 0 K. At 400 °C rev-vdW-DF2 favours solid AlN after Co(iPr-dad)2, by 0.91 eV an atom; and AlN after AlI3, by 0.83 eV an atom. The model keeps such atoms on top, for another dose to remove, so a real film may be less pure, or that solid. The precursor's carbon has no sink in the model's main runs, so any that stays shuts the face, and limits the growth by assumption. A lack of deposition by the precursor alone, or a window's upper end, is therefore no sign that it's stable. In the other limit, if its carbon can also become graphite with no barrier, which may be too easy, the precursor alone first goes on depositing at 475 °C in rev-vdW-DF2. Only bare C atoms and chains become graphite, so any other fragments can jam the face, and delay that by over 100 K.", "rev-vdW-DF2": 25.0, "r²SCAN+rVV10": 0.0, "optB88-vdW": 25.0, "RPBE": 0.0}, {"member": "Co(tmeda)Cl2", "note": "At 400 °C rev-vdW-DF2 favours solid C after Co(tmeda)Cl2, by 1.11 eV an atom; and C after AlI3, by 1.11 eV an atom. The model keeps such atoms on top, for another dose to remove, so a real film may be less pure, or that solid. The precursor's carbon has no sink in the model's main runs, so any that stays shuts the face, and limits the growth by assumption. A lack of deposition by the precursor alone, or a window's upper end, is therefore no sign that it's stable. In the other limit, if its carbon can also become graphite with no barrier, which may be too easy, the precursor alone first goes on depositing at 500 °C in rev-vdW-DF2. Only bare C atoms and chains become graphite, so any other fragments can jam the face, and delay that by over 100 K. At 150 °C in optB88-vdW, where no growth is given, Co starts to deposit within 200 more cycles, though perhaps not as the pure film. A functional was run so long at one temperature at most, so growth may start late at others too.", "r²SCAN+rVV10": 0.0, "optB88-vdW": 0.0, "RPBE": 0.0}, {"member": "Co2(CO)8", "note": "Any metal from the precursor by itself grows at this compound face's rates, though it would soon cover the face, so such growth may be false. The precursor's carbon has no sink in the model's main runs, so any that stays shuts the face, and limits the growth by assumption. A lack of deposition by the precursor alone, or a window's upper end, is therefore no sign that it's stable. In the other limit, if its carbon can also become graphite with no barrier, which may be too easy, the precursor alone first goes on depositing at 75 °C in rev-vdW-DF2. Only bare C atoms and chains become graphite, so any other fragments can jam the face, and delay that by over 100 K.", "rev-vdW-DF2": 0.0, "r²SCAN+rVV10": 0.0, "optB88-vdW": 0.0, "RPBE": 0.0}, {"member": "CoCl2", "note": "For this halide the functionals may err downhill. rev-vdW-DF2's enthalpy of 1/2 [CoCl2]2(g) → Co(s) + Cl2(g) at 25 °C is 0.99 eV, 40% under ωB97M-V's 1.66 (which uses the metal's measured sublimation), and optB88-vdW's is near it. So their growth, above all by the precursor alone, may be false or begin too cold. Any metal from the precursor by itself grows at this compound face's rates, though it would soon cover the face, so such growth may be false. In rev-vdW-DF2 CoCl2's dose is over 10,000 times its vapour pressure at 50 to 225 °C, so it would probably just condense there. The model doesn't let it, so any growth there may be false. In rev-vdW-DF2 at 400 °C a dose converts or removes nearly all of the main solid in the one layer within reach, so with a deeper reach it might go on. Near or below the simulated amounts of Cl*, DFT's layers rebuild the face or react, so their saturation is unsure, and a real face may go on reacting.", "rev-vdW-DF2": 0.0, "r²SCAN+rVV10": 0.0, "optB88-vdW": 0.0, "RPBE": 0.0}, {"member": "CoCp(CO)2", "note": "The precursor's carbon has no sink in the model's main runs, so any that stays shuts the face, and limits the growth by assumption. A lack of deposition by the precursor alone, or a window's upper end, is therefore no sign that it's stable. In the other limit, if its carbon can also become graphite with no barrier, which may be too easy, the precursor alone first goes on depositing at 350 °C in rev-vdW-DF2. Only bare C atoms and chains become graphite, so any other fragments can jam the face, and delay that by over 100 K. At 325 °C in r²SCAN+rVV10; 400 °C in optB88-vdW the cycles don't settle, but swing, and their mean is given. Such swings need the model's uniform layer, and may not be real.", "rev-vdW-DF2": 0.0, "r²SCAN+rVV10": 0.0, "optB88-vdW": 0.0}, {"member": "CoCp2", "note": "The precursor's carbon has no sink in the model's main runs, so any that stays shuts the face, and limits the growth by assumption. A lack of deposition by the precursor alone, or a window's upper end, is therefore no sign that it's stable. In the other limit, if its carbon can also become graphite with no barrier, which may be too easy, the precursor alone first goes on depositing at 325 °C in rev-vdW-DF2. Only bare C atoms and chains become graphite, so any other fragments can jam the face, and delay that by over 100 K.", "rev-vdW-DF2": 0.0, "r²SCAN+rVV10": 0.0, "optB88-vdW": 0.0, "RPBE": 0.0}, {"member": "CoH(PF3)4", "note": "Any metal from the precursor by itself grows at this compound face's rates, though it would soon cover the face, so such growth may be false. AlF leaves as fast as its vapour pressure in the model allows at 275 °C in rev-vdW-DF2. That rate is an upper bound, and the pressure can be several powers of ten off, so any etching, onset or end of growth there is unsure.", "rev-vdW-DF2": 0.0, "r²SCAN+rVV10": 0.0, "optB88-vdW": 0.0, "RPBE": 0.0}]}]}